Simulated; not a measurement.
{"subject": "Segregation of S to the (11-23)[1-100] symmetric tilt boundary of Ru (hcp)", "series": ["Guests at the (11-23)[1-100] symmetric tilt boundary of Ru (hcp), in which the guest changes", "S at the grain boundaries of Ru (hcp), in which the boundary changes", "S at the (11-23)[1-100] symmetric tilt boundary of hcp metals, in which the host changes"], "method": "Plane-wave PAW r²SCAN, at a cutoff of 450 eV, with no spin–orbit coupling, zero-point energy or entropy. The periodic cell has 156 sites and one guest for every 0.83 nm² of the boundary, 9.2 Å from its images. Its size is fixed, and its second boundary, whose atoms are held, is 13.0 Å away. The learned potential PET-MAD proposed forms at the boundary from 64 starts. r²SCAN relaxed 6 of those forms, mostly the likeliest to be lowest. The perfect crystal, in a cell of 96 sites, was searched likewise. The starts had the guest both on sites and in holes, and an atom that it replaces goes to the perfect crystal. A guest beside a vacancy wasn't tried, and a large one may lie lower there. Relaxations ran to 0.015 eV/Å, looser than the program's default, on 4 k-points with a Gaussian smearing of 0.25 eV. Each energy is a single point on 25 k-points, at a smearing of 0.15 eV, with a search for lower electronic states, extrapolated to no smearing. In those the program solves a few k-points and interpolates to the rest, which isn't its default, and the search's trials take a coarser mesh. The other cells' meshes are about as dense. The other methods are such single points on r²SCAN's lowest structures, scaled to their own volume of Ru: PBEsol (360 eV, lengths × 0.9954) and RPBE (360 eV, lengths × 1.0116). Neighbours are an element's atoms up to 1.25 times as far as its nearest. A segregation energy is a form's energy less that of the guest's lowest form in the perfect crystal, so a negative one means that the boundary binds it. Whether the guest would dissolve or precipitate isn't tested.", "known_errors": "In our tests on 14 cases in metals, twice the area moved the lowest segregation energy by 0.04 eV on average (6% of the mean size, and at most 0.20 eV), and the change in the work of separation by 0.05 eV on average (5% of the mean size, and at most 0.39 eV). Harder searches on other potentials found a form over 0.05 eV lower, in the bulk or at the boundary, in none of 40 random cases, and on the faces in 1 of 40.", "lab_check": "This sort missed its lab check, of segregation energies in metals. Differences between guests' enthalpies in one metal were off by 0.43 eV, or 139% of their measured size. The median of three of our higher-energy boundaries stood for a polycrystal. Ours is the lowest site's energy at 0 K, while a measurement is made hot, and averages over many sites.", "clean_boundary": {"method": "r²SCAN", "crystal": "hcp", "disorientation_deg": 87.18, "energy_J_m2": 1.886, "excess_volume_A": 0.29, "work_of_separation_J_m2": 5.13, "roomiest_hole_radius_A": 2.09, "roomiest_hole_radius_in_the_bulk_A": 1.89, "repeat_in_coincidence_cells": 1, "found_by": "A search of 1,621 trials on interatomic potentials, ranked by the learned PET-MAD, varied the grains' slide, the boundary's number of atoms and its repeat, at the crystal's composition. r²SCAN relaxed the lowest candidates, and this is the lowest of those that ended soundly, or the simplest that ties with it."}, "in_the_perfect_crystal": [{"form": "in place of Ru", "r²SCAN": {"site_without_the_guest": {"neighbours": "12 Ru at a mean 2.67 Å", "Voronoi_volume_A3": 13.5}, "guest_off_that_site_A": 0.47, "guest_to_neighbours_A": {"Ru": [2.36, 2.37, 2.53, 2.53, 2.54, 2.54, 2.8, 2.81]}, "guest_Voronoi_volume_A3": 13.7, "largest_move_of_the_host_A": 0.06, "guest_Bader_charge_e": -0.56}}], "at_the_boundary": [{"form": "in place of Ru, 0.6 Å from the plane", "such_places_per_nm2": 7.26, "r²SCAN": {"site_without_the_guest": {"neighbours": "10 Ru at a mean 2.67 Å", "Voronoi_volume_A3": 14.6}, "guest_off_that_site_A": 0.37, "guest_to_neighbours_A": {"Ru": [2.38, 2.38, 2.42, 2.42, 2.48, 2.73, 2.75, 2.88]}, "guest_Voronoi_volume_A3": 14.1, "largest_move_of_the_host_A": 0.28, "guest_Bader_charge_e": -0.58, "segregation_energy_eV": -2.15}}, {"form": "interstitial, 0.5 Å from the plane", "such_places_per_nm2": 7.26, "r²SCAN": {"nearest_site_of_the_clean_cell_A": 1.58, "guest_to_neighbours_A": {"Ru": [2.23, 2.25, 2.25, 2.25, 2.31, 2.34]}, "guest_Voronoi_volume_A3": 11.6, "largest_move_of_the_host_A": 0.85, "guest_Bader_charge_e": -0.58, "segregation_energy_eV": -2.09}}, {"form": "interstitial, 0.2 Å from the plane", "such_places_per_nm2": 7.26, "r²SCAN": {"nearest_site_of_the_clean_cell_A": 1.85, "guest_to_neighbours_A": {"Ru": [2.17, 2.2, 2.2, 2.4, 2.43, 2.46, 2.47]}, "guest_Voronoi_volume_A3": 11.5, "largest_move_of_the_host_A": 0.35, "guest_Bader_charge_e": -0.61, "segregation_energy_eV": -1.93}}, {"form": "interstitial, on the plane", "such_places_per_nm2": 3.63, "r²SCAN": {"nearest_site_of_the_clean_cell_A": 1.91, "guest_to_neighbours_A": {"Ru": [2.2, 2.21, 2.22, 2.25, 2.27, 2.74]}, "guest_Voronoi_volume_A3": 11.6, "largest_move_of_the_host_A": 0.32, "guest_Bader_charge_e": -0.57, "segregation_energy_eV": -1.92}}, {"form": "in place of Ru, 1.2 Å from the plane", "such_places_per_nm2": 7.26, "r²SCAN": {"site_without_the_guest": {"neighbours": "10 Ru at a mean 2.65 Å", "Voronoi_volume_A3": 14.2}, "guest_to_neighbours_A": {"Ru": [2.37, 2.41, 2.44, 2.47, 2.47, 2.64, 2.77, 2.8, 2.84]}, "guest_Voronoi_volume_A3": 13.7, "largest_move_of_the_host_A": 0.24, "guest_Bader_charge_e": -0.61, "segregation_energy_eV": -1.91}}, {"form": "interstitial, 0.7 Å from the plane", "such_places_per_nm2": 7.26, "r²SCAN": {"nearest_site_of_the_clean_cell_A": 1.22, "guest_to_neighbours_A": {"Ru": [2.17, 2.18, 2.21, 2.33, 2.42, 2.52]}, "guest_Voronoi_volume_A3": 12.1, "largest_move_of_the_host_A": 1.0, "guest_Bader_charge_e": -0.58, "segregation_energy_eV": -1.67}}], "lowest_form": {"segregation_energy_eV": {"r²SCAN": -2.15, "PBEsol": -2.15, "RPBE": -1.96}, "agreement": "The methods agree on the sign. In r²SCAN, PBEsol and RPBE the boundary binds the guest. They span 0.19 eV, or 9% of the largest."}, "cohesion": {"method": "The cell is parted at the weakest cut that was found for the clean boundary (others may be as weak) by 13 Å of vacuum, with a dipole correction, and relaxed. The change in the work of separation is the guest's energy on the faces less that in its lowest form at the boundary (Rice and Wang's measure), so a positive one strengthens it and a negative one embrittles it. This is ideal brittle parting, with no plasticity, and it matters only as far as the guest gathers there. r²SCAN relaxed 4 of the potential's forms on the faces.", "lab_check": "This sort passed its lab check, of the sign of a guest's effect on cohesion in metals. Most of those measurements are loose, and the size of the change is unchecked.", "doubts": ["Some of these results are doubtful; see the notes after them."], "with_the_guest_in_its_lowest_form_on_or_just_under_either_face": {"form": "added, 0.8 Å beyond the outermost plane of a face", "r²SCAN": {"guest_to_neighbours_A": {"Ru": [2.39, 2.39, 2.43, 2.44, 2.92]}, "largest_move_of_the_host_A": 0.09, "guest_Bader_charge_e": -0.61, "change_in_work_function_eV": 0.11, "segregation_energy_eV": -5.07}, "change_in_work_of_separation_eV_per_guest": {"r²SCAN": -2.92, "PBEsol": -2.8, "RPBE": -2.8}, "at_this_coverage": {"r²SCAN": {"J_m2": -0.57, "percent_of_the_clean_work": -11.0}}, "agreement": "The methods agree on the sign. In r²SCAN, PBEsol and RPBE it lowers the work of separation of the boundary. They span 0.12 eV, or 4% of the largest."}, "with_the_guest_left_where_that_cut_finds_it": {"form": "in place of Ru, 0.2 Å beneath the outermost plane of a face", "r²SCAN": {"site_without_the_guest": {"neighbours": "6 Ru at a mean 2.59 Å"}, "guest_to_neighbours_A": {"Ru": [2.4, 2.4, 2.44, 2.48, 2.69, 2.88]}, "largest_move_of_the_host_A": 0.09, "guest_Bader_charge_e": -0.62, "change_in_work_function_eV": 0.01, "segregation_energy_eV": -4.7}, "change_in_work_of_separation_eV_per_guest": {"r²SCAN": -2.55, "PBEsol": -2.44, "RPBE": -2.39}, "at_this_coverage": {"r²SCAN": {"J_m2": -0.49, "percent_of_the_clean_work": -9.6}}, "agreement": "The methods agree on the sign. In r²SCAN, PBEsol and RPBE it lowers the work of this parting, which isn't the easiest. They span 0.16 eV, or 6% of the largest."}, "notes_on_the_results": {"doubts": ["In r²SCAN, on the faces, the cell without the guest is magnetic, which may be an artefact."]}}, "structure": {"about": "The lowest form at the boundary, relaxed in r²SCAN, in Å, from the guest outwards. The boundary is normal to z.", "cell": [[7.025, -5.884, 0.0], [7.025, 5.884, 0.0], [0.0, 0.0, 26.038]], "atoms": "S 0.00 0.00 0.00; Ru -2.06 -0.73 -0.93; Ru -0.16 -0.62 2.29; Ru 0.34 -1.61 -1.77; Ru -1.14 1.76 -1.21; Ru 2.16 0.38 1.17; Ru 1.32 -2.26 0.79; Ru 1.14 0.86 -2.35; Ru -2.47 0.31 1.46; Ru 1.22 2.70 -0.46; Ru 2.76 -0.80 -0.95; Ru -1.18 -3.25 -0.47; Ru -0.96 1.90 2.81; Ru -1.22 -0.09 -3.33; Ru 1.31 2.81 1.96; Ru -1.01 -3.15 1.93; Ru -1.07 3.68 0.75; Ru 3.45 1.79 -1.27; Ru 1.38 0.94 3.78; Ru -3.42 -2.22 0.76; Ru 2.17 -1.52 3.27; Ru -2.02 -2.57 -2.84; Ru 0.32 3.29 -2.84; Ru -3.57 0.84 -2.37; Ru -3.48 2.61 -0.46; Ru -2.50 -1.56 3.29; Ru 1.11 -4.09 -1.30; Ru -4.52 0.22 0.04; Ru 1.10 -1.02 -4.29; Ru 2.67 -2.59 -2.85; Ru -3.36 2.76 1.96; Ru 3.47 -0.10 -3.33; Ru -0.94 -0.02 4.78; Ru 4.86 0.25 0.12; Ru -2.01 2.39 -3.80; Ru 3.69 1.85 2.73; Ru -0.16 -2.48 4.31; Ru -4.37 -1.61 -1.81; Ru 0.33 1.45 -4.79; Ru 1.39 -3.98 2.81; Ru 4.48 -0.65 2.38; Ru -3.29 0.93 3.86; Ru 0.32 -3.48 -3.79; Ru 2.68 2.38 -3.81; Ru 0.29 5.17 -0.95; Ru -4.80 -0.62 2.41; Ru -0.19 4.36 3.28; Ru 5.01 -1.65 -1.81; Ru 0.08 -5.53 1.31; Ru -3.58 -1.03 -4.29; Ru -1.23 -1.95 -5.28; Ru -0.16 2.47 5.27; Ru 2.20 3.39 4.32; Ru 1.41 -0.95 5.76; Ru -2.50 3.40 4.33; Ru 3.73 -0.02 4.80; Ru -2.02 0.53 -5.77; Ru 5.79 0.84 -2.37; Ru -0.96 -4.96 3.79; Ru 2.66 0.53 -5.77; Ru 3.45 -1.95 -5.28; Ru -4.36 1.45 -4.80; Ru 2.18 -3.41 5.28; Ru 1.11 3.93 -5.28; Ru -3.27 -0.96 5.77; Ru -2.50 -3.43 5.27; Ru 0.32 -0.39 -6.75; Ru -5.91 -0.09 -3.34; Ru 2.18 1.52 6.25; Ru -2.49 1.51 6.26; Ru 1.10 -2.87 -6.26; Ru -1.24 3.01 -6.26; Ru -0.94 -1.89 6.74; Ru 5.01 1.45 -4.79; Ru -0.15 0.59 7.23; Ru 5.79 -1.03 -4.29; Ru -5.64 -0.02 4.81; Ru 1.09 2.08 -7.25; Ru -0.16 -4.37 6.25; Ru -0.94 4.94 5.77; Ru -3.58 -2.87 -6.26; Ru 0.32 -5.36 -5.77; Ru 3.75 -1.89 6.76; Ru 1.41 3.99 6.75; Ru -4.37 -0.39 -6.75; Ru -2.03 -1.34 -7.74; Ru -1.25 -3.80 -7.25; Ru 2.65 -1.34 -7.74; Ru 1.41 -2.82 7.73; Ru -3.59 2.08 -7.25; Ru -0.93 3.06 7.73; Ru -1.24 1.15 -8.20; Ru 5.01 -0.39 -6.75; Ru 2.19 -0.35 8.22; Ru 4.53 0.59 7.24; Ru -2.49 -0.35 8.22; Ru -4.83 0.59 7.24; Ru -3.28 -2.83 7.73; Ru 3.45 1.15 -8.20; Ru 0.30 -2.24 -8.68; Ru 0.31 4.55 -7.74; Ru 1.42 2.12 8.71; Ru 1.09 0.21 -9.20; Ru -0.14 -1.30 9.21; Ru 1.10 -4.73 -8.21; Ru -0.92 -3.76 8.72; Ru -3.26 2.12 8.72; Ru -2.04 3.64 -8.69; Ru 2.65 3.64 -8.69; Ru -0.93 1.18 9.67; Ru -3.59 0.22 -9.20; Ru -0.15 5.54 8.22; Ru 0.29 2.68 -9.72; Ru -1.25 -0.74 -10.24; Ru 4.54 -1.30 9.21; Ru 3.75 1.18 9.67; Ru -2.05 -3.21 -9.72; Ru -4.82 -1.30 9.21; Ru 2.64 -3.21 -9.72; Ru 2.21 -2.21 10.15; Ru -2.47 -2.21 10.15; Ru 1.43 0.24 10.67; Ru -0.13 3.67 10.15; Ru 3.44 -0.74 -10.24; Ru 1.41 -4.70 9.67; Ru 5.78 0.21 -9.20; Ru -2.03 1.81 -10.60; Ru 2.65 1.81 -10.60; Ru -3.26 0.24 10.67; Ru 1.15 -1.59 -11.08; Ru 0.31 -4.07 -10.60; Ru -0.12 -3.19 11.19; Ru 2.22 2.69 11.19; Ru 0.12 0.80 -11.71; Ru -3.54 -1.59 -11.08; Ru -2.47 2.69 11.20; Ru -0.92 -0.73 11.72; Ru -5.93 -0.74 -10.25; Ru -1.19 4.30 -11.08; Ru -0.14 1.81 12.07; Ru 6.11 0.24 10.67; Ru 3.76 -0.73 11.72; Ru -4.56 0.80 -11.71; Ru -1.08 -2.61 -12.28; Ru 4.81 0.80 -11.71; Ru 1.37 -1.59 12.55; Ru 1.26 3.28 -12.28; Ru -5.60 -0.73 11.72; Ru 4.55 1.81 12.07; Ru 3.60 -2.61 -12.28; Ru -3.32 -1.59 12.55; Ru -2.29 0.80 -12.86; Ru 2.39 0.80 -12.86; Ru -4.82 1.81 12.07; Ru -0.97 4.30 12.55; Ru 0.05 -5.08 -12.86"}, "run_times": ["relaxations with the learned potential PET-MAD, which propose the guest's sites, 3 runs (96 to 156 atoms): 98 to 322 s each on 16 vCPUs (AMD EPYC, Intel Xeon).", "r²SCAN relaxation, 13 runs (96 to 157 atoms): 79 to 2,809 s each on 8 vCPUs (AMD EPYC, Intel Xeon).", "r²SCAN single point, with a search for lower electronic states, in the DFT code, 2 runs (96 atoms): 659 to 876 s each on 8 vCPUs (AMD EPYC).", "PBEsol stresses of the perfect crystal, for its lattice, in the DFT code (2 atoms): 13 s on 16 vCPUs (AMD EPYC).", "PBEsol single point, with a search for lower electronic states, in the DFT code, 2 runs (96 atoms): 295 to 444 s each on 8 vCPUs (AMD EPYC).", "RPBE stresses of the perfect crystal, for its lattice, in the DFT code (2 atoms): 13 s on 16 vCPUs (AMD EPYC).", "RPBE single point, with a search for lower electronic states, in the DFT code, 2 runs (96 atoms): 255 to 619 s each on 8 vCPUs (AMD EPYC).", "r²SCAN single point, with a search for lower electronic states, in the DFT code (156 atoms): 1,541 s on 16 vCPUs (Intel Xeon).", "r²SCAN single point, with a search for lower electronic states, in the DFT code, 10 runs (156 to 157 atoms): 47 to 310 s each on one H100.", "PBEsol single point, with a search for lower electronic states, in the DFT code, 3 runs (156 to 157 atoms): 29 to 42 s each on one H100.", "PBEsol single point, with a search for lower electronic states, in the DFT code, 2 runs (156 atoms): 25 to 37 s each on one H200.", "RPBE single point, with a search for lower electronic states, in the DFT code, 3 runs (156 to 157 atoms): 32 to 56 s each on one H100.", "RPBE single point, with a search for lower electronic states, in the DFT code, 2 runs (156 atoms): 28 to 47 s each on one H200.", "r²SCAN relaxation (156 atoms): 44 s on one H200.", "r²SCAN relaxation, 6 runs (156 to 157 atoms): 32 to 100 s each on one H100.", "r²SCAN single point, with a search for lower electronic states, in the DFT code (156 atoms): 240 s on one H200."]}